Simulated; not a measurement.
{"formula": "Mg3Ta6O11", "space_group": "P-3m1", "property": "orbital make-up of the electronic states", "method": {"name": "r²SCAN, with Löwdin's projections of the states", "program": "our DFT code", "known_error": "In our tests on 61 crystals, our DFT code and VASP agreed within 0.05 eV on a centre and 1 point on a share nine times in ten, but another choice of orbitals often changes a share by 10 to 60% of itself, and typically moves a centre by 0.1 eV, or by 0.3 for an early metal's d and 0.7 for a metal's p."}, "notes": ["Our DFT code projects the states on free atoms' orbitals, made orthogonal by Löwdin's method, and our own script averages over energy, so counts and shares are approximate.", "A shell's centre is the mean energy of the middle 80% of its filled states, over all its element's atoms, and its marks are the means around their 10% and 90% points. Its count includes its share of the bonds, so a formally empty shell has one too.", "What a shell has below the lowest energy that is counted, as in the 2s bands of N, O and F, is left out, so its count can be short.", "Energies are from the valence-band top, and states are counted down to −12 eV. A shell may have gaps between its marks, so its centre is a mean and needn't be a level. Weight in a distant band can pull a mark far out, and the centre too.", "The shares of the highest filled and the lowest empty state are means over any states that are degenerate with them. Those within 0.3 eV can differ, since a flatter band nearby can outweigh that state.", "The rest of the states lies in shells that aren't named, such as most elements' outer s, or in no orbital, as between the atoms. Most metals' empty p shells aren't projected on, so their neighbours' counts and shares take in part of that weight.", "These states are calculated without spin–orbit coupling, which would split Ta 5d.", "The remaining notes are on the crystal's structure and ground state.", "With spin–orbit coupling a gap in r²SCAN is usually too narrow, so it needn't be nearer the real one than the gap without."], "values": {"filled_shells": {"Ta 5d": {"electrons_per_atom": 3.2, "centre_eV": -3.38, "lower_mark_eV": -7.6, "upper_mark_eV": -0.4}, "O 2p": {"electrons_per_atom": 5.1, "centre_eV": -5.71, "lower_mark_eV": -7.7, "upper_mark_eV": -4.1}}, "shares_within_0.3_eV_of_the_valence_band_top_percent": {"Ta 5d": 72, "O 2p": 21, "the rest": 7}, "shares_within_0.3_eV_of_the_conduction_band_bottom_percent": {"Ta 5d": 72, "O 2p": 22, "the rest": 6}, "shares_of_the_highest_filled_state_percent": {"Ta 5d": 67, "O 2p": 26, "the rest": 8}, "shares_of_the_lowest_empty_state_percent": {"Ta 5d": 75, "O 2p": 18, "the rest": 8}}, "structure": {"cell": {"a": 6.043, "c": 7.466}, "sites": [["Mg", "1a", 0, 0, 0], ["Mg", "2d", "1/3", "2/3", 0.0745], ["Ta", "6i", 0.1532, 0.8468, 0.6519], ["O", "2d", "1/3", "2/3", 0.8091], ["O", "3f", 0.5, 0, 0.5], ["O", "6i", 0.1563, 0.8437, 0.1725]], "relaxed_in": "r²SCAN", "starting_structure": "a guess, made by putting other elements into another crystal's structure, and relaxing or resizing it with learned potentials"}, "ground_state": {"method": "r²SCAN", "program": "our DFT code", "energy_above_hull_meV_per_atom": 6, "magnetic_order": "none"}, "notes_on_the_results": {"notes": ["The remaining notes are on the crystal's structure and ground state.", "At its size, the gap in r²SCAN is typically 20 to 40% too narrow, by our tests, and can be under half the real one."]}, "run_times": {"this_property": ["Our DFT code, r²SCAN single point with density of states (20 atoms, 144 k-points, 968-point k-mesh for the density of states): 24 s on 16 vCPUs (Intel Xeon)."]}}